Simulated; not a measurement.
{"reaction": "RhH(CO)4 + CH3OH → Rh(CH3O)(CO)4 + H2", "what": "Protolysis in the gas: the CH3O of CH3OH takes the place of H on Rh, and that leaves with its H.", "about": "One reaction of two uncharged molecules in the gas. The first is a precursor for atomic layer or chemical vapour deposition, a fragment of one or the product of its earlier exchanges, and the other a co-reactant, etchant, by-product or radical that it may meet. Such reactions run where doses overlap, and are only analogues of those on a surface. The reaction was listed by rule, so the same pair may react faster in another way, and its molecules may never have been made. Each is taken as a monomer, though some, such as BH3 and many of Al's, dimerise. Formulas show which atoms are joined, and no multiple bonds.", "method": {"program": "PySCF 2.15.1, in Gaussian basis sets with density fitting. Elements beyond Kr have scalar-relativistic core potentials, and lighter ones no relativity.", "search": "The learned potential OrbMol-v2 searched each molecule's shapes, conformers and spins. It sought the path from random guesses with the bonds half made, and by drawing the free molecules together, and followed each saddle down on both sides. Isomers of one complex are taken to interconvert freely.", "structures": "The lowest few forms of each molecule and the lowest path's saddles were relaxed in ωB97X-D3(BJ), in def2-TZVP with def2-SVP on C and H. So were that path's intermediates, and the reactants' complex and the deepest one where the potential binds them by over 34 kJ/mol, in one whole spin. That functional also gave the harmonic vibrations (by finite differences), the dipoles, the Mayer bond orders and the Hirshfeld charges, whose free atoms are spherical, spin-restricted Hartree–Fock ones.", "energies": "Single points on those structures in def2-TZVPD, with no counterpoise correction. ωB97M-V is the main method, and each molecule has the spin that is lowest in it. Open shells are unrestricted, and so is a singlet saddle, pair's complex or molecule with a partly filled d shell, where ωB97X-D3(BJ) finds that lower. Those states were tested for stability only in that functional, from which the others start. The d⁰ molecules of Cr, Ru and Os were tested too, unless a doubt says otherwise, but are taken as open shells only where all four functionals prefer that by 8 kJ/mol or more, since exact exchange favours it. Other singlet molecules are restricted and untested. r²SCAN has no exact exchange, and usually puts barriers too low. Spin–orbit coupling is left out, but for the levels of free O, OH and halogen atoms, which are from separate first-order PBE0 runs in our DFT code.", "CCSD(T)": "On restricted Hartree–Fock orbitals with a frozen core, in def2-TZVPP, plus MP2's change on going to def2-QZVPP. It isn't extrapolated to a complete basis. Transition metals' outer s and p shells, and the d shells of Ga to Br and In to I, are correlated in these valence bases with no counterpoise correction, which overbinds their saddles and complexes (by up to 26 kJ/mol, or 39%, in a few tests in MP2).", "thermal_terms": "Ideal gases at 1 bar, of rigid rotors with unscaled harmonic vibrations, each in one conformer. The entropy of modes under about 100 cm⁻¹ is damped by Grimme's formula. All the methods share these terms."}, "known_errors": ["Against measurements on small molecules, ωB97M-V missed three of our five marks. Its reaction enthalpies are off by 7 kJ/mol on average (8%) in 27 cases with no transition metal, which passed, and by 20 (24%) in 14 with one, which missed. Its 16 rates of abstraction are off threefold on average, which passed. Its 12 other rates are off twentyfold, and their changes between like cases by 106%, which missed. The worst are its only two of transition metals: Ti(NMe2)4 with NH3 is ten million times too slow, for no known reason, and Fe(CO)4 with H2, which changes spin, 20,000 times too fast. Its 20 activation energies are off by 7 kJ/mol (42%), which missed. In that order CCSD(T), which lacks that Ti case, is off by 6%, 16%, elevenfold, eightfold and 21%. Four more cases have no calculated rate. Nearly all the rates are of silanes and germanes, and none is of Mo, W, Ru, Rh or Ir, nor of an exchange between centres, a silylation, an addition to an oxo or a transfer of O.", "In 47 random cases with a rate, most of them small, a separate search from other random starts gave one over ten times higher in 1 (2%), by 300,000 times, and over ten times lower in 2.", "DFT refines only the potential's lowest saddle for a stage, unless that fails. "], "molecules": {"RhH(CO)4": {"spin": "singlet", "reacting_bonds": ["Rh–H 1.58 Å, order 0.78"], "charges_e": ["Rh +0.16"], "dipole_D": 0.74, "symmetry_number": 3}, "CH3OH": {"spin": "singlet", "reacting_bonds": ["H–O 0.96 Å, order 0.98"], "dipole_D": 1.78, "symmetry_number": 1}, "Rh(CH3O)(CO)4": {"spin": "singlet", "reacting_bonds": ["Rh–O 2.01 Å, order 0.80"], "charges_e": ["Rh +0.27"], "dipole_D": 2.34, "symmetry_number": 1}, "H2": {"spin": "singlet", "reacting_bonds": ["H–H 0.76 Å, order 1.00"], "dipole_D": 0.0, "symmetry_number": 2}}, "reaction_enthalpy_at_298_K_kJ_mol": {"ωB97M-V": 101.5, "PW6B95-D3(BJ)": 97.2, "PBE0-D3(BJ)": 109.9, "r²SCAN-D4": 91.3, "CCSD(T)": 99.6, "range": "18.6 kJ/mol, 19% of their mean size", "signs": "agree"}, "of_which_zero_point_kJ_mol": -21.0, "reaction_entropy_at_298_K_J_mol_K": -30.7, "ωB97M-V_reaction_free_energy_at_1_bar_kJ_mol": {"100 °C": 113.4, "200 °C": 116.8, "300 °C": 119.8, "400 °C": 122.6}, "paths": [{"whole_spin": "singlet", "tries": 328, "path": "None was found, which doesn't show that the reaction is slow."}], "run_times": ["search over shapes, conformers and spins, with the learned potential OrbMol-v2, 4 runs (2 to 14 atoms): 12 to 67 s each on 4 vCPUs (AMD EPYC, Intel Xeon).", "ωB97X-D3(BJ) relaxations and vibrations, and single points in four functionals, in PySCF, 2 runs (10 to 14 atoms): 770 to 3,054 s each on 8 vCPUs (AMD EPYC).", "ωB97X-D3(BJ) relaxations and vibrations, and single points in four functionals, in PySCF, 2 runs (2 to 6 atoms): 8 to 31 s each on 4 vCPUs (AMD EPYC).", "search for a reaction's path, with the learned potential OrbMol-v2, 3 runs (16 atoms): 427 to 856 s each on 16 vCPUs (AMD EPYC, Intel Xeon).", "CCSD(T) in a triple-zeta basis, and MP2 in that and a quadruple-zeta one, in PySCF (10 atoms): 1,965 s on 16 vCPUs (AMD EPYC).", "CCSD(T) in a triple-zeta basis, and MP2 in that and a quadruple-zeta one, in PySCF, 2 runs (2 to 6 atoms): 4 to 21 s each on 4 vCPUs (AMD EPYC).", "CCSD(T) in a triple-zeta basis, and MP2 in that and a quadruple-zeta one, in PySCF (14 atoms): 6,857 s on 32 vCPUs (AMD EPYC)."]}